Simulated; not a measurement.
{"material": "F-43m NiMnSb(110) on P-4m2 InGaP₂(100) [zincblende (110)]", "family": "metals on semiconductors and insulators", "design": {"substrate": "InGaP2", "film": "NiMnSb", "fit": 1}, "method": "One abrupt interface between two stoichiometric slabs in vacuum, at 0 K, with the film strained to the substrate. Indices are on the axes of each space group's standard setting. Each crystal was relaxed beforehand in r²SCAN+rVV10 in VASP. The learned potential PET-MAD ranked its faces and endings, and with D3 chose the arrangement, and but for magnetic metals and some other magnets set the film's thinning and inner displacements and each slab's far face, which DFT holds as they are. r²SCAN+rVV10 in our DFT code (PAW, 480 eV, dipole correction) relaxed up to 6 Å on each side of the interface, and the same atoms of each slab alone, for up to three pairs of endings. The values are those of the pair with the highest work of separation less the cost of its two cuts, which is the potential's less what the bare slabs gain in DFT. Band edges are those of the unstrained bulk crystals in HSE06, plus any spin–orbit shift from r²SCAN in VASP, lined up by the atoms' potentials in each slab's middle, and followed to the interface along any field there.", "check_against_measurements": {"summary": "The barriers were compared with published measurements on 249 pairs, whatever face was measured and with a pair's two barriers related by its measured gap, and were 0.45 eV off for electrons and 0.53 for holes (root mean square), with the largest misses on wide gaps. Their differences between two substrates under one metal beat predicting none, though for electrons only narrowly without the gaps of over 5 eV, but those between two metals on one substrate didn't: they were 0.44 eV off against 0.38, though 70% of those measured at 0.2 eV or more had the right sign. The works were compared with those of 62 pairs, mostly from liquid drops on ceramics or glass and then raised by 28% (the median by which the solid metals' calculated surface energies exceed their liquids' measured surface tensions), and were 0.76 J/m² too high on average, most of all on nitrides, SiC and diamond, and their differences were worse than predicting none (1.04 against 0.54 J/m²). The dipole is unchecked. Where two metals' barriers were calculated to differ by 0.65 eV or more, the measured difference was typically a third of that, so a ranking of metals is the calculation's, and may not hold in real contacts. The 25 electron barriers that were calculated at 0.6 eV or less, with 1.5 eV or more for holes, were 0.5 eV too low on average. About a fifth of the library was added after this comparison: most of its magnets, ordered alloys and semimetals, every crystal of over 24 atoms, and those with Pr, Nd or a noble gas. Eleven electron barriers with those metals, seven of them Cr's, were then 0.77 eV off, or 0.43 without Cr on BN, which was 2.2 eV too low. Three more were stopped unfinished.", "properties": {"electron barrier": {"bar": "missed, with an error in a change of substrate of 0.63 eV, against a bar of 0.40 and 1.31 for predicting no change", "least_change_taken_as_resolved": "0.65 eV"}, "hole barrier": {"bar": "missed, with an error in a change of substrate of 0.80 eV, against a bar of 0.40 and 1.71 for predicting no change", "least_change_taken_as_resolved": "0.8 eV"}}, "failed": {"a barrier's change between two metals on one substrate": "an error of 0.44 eV, against a bar of 0.40 and 0.38 for predicting no change", "work of separation": "an error in a change of 1.04 J/m², against a bar of 0.45 and 0.54 for predicting no change"}}, "known_limit": "Against measurements of liquid metals on crystals with a gap, this method's works of separation did worse than predicting no change. They are those of ideal, clean faces, and can be many times the measured ones, above all on diamond, SiC and nitrides.", "warnings": ["r²SCAN often makes a magnetic metal's moments too large, as it may NiMnSb's.", "Under this face, InGaP₂'s ordered cell has planes with unlike shares of In and Ga, where a random alloy's are alike. So its bare levels and the values belong to this ordering and ending, and needn't be the alloy's.", "InGaP₂ is a small ordered cell, which stands for a crystal whose mixed atoms are usually disordered. Its gap and band edges may differ from a random one's by a few tenths of an eV.", "Nothing tests how far the two crystals would react in time, or whether this interface could be grown. Other faces, endings or oxygen contents can give very different values."], "substrate": {"formula": "InGaP2", "space_group": "P-4m2", "lattice_lengths_A": [3.985, 3.985, 5.709], "face": "(100)", "cells_in_the_ending": 1, "outer_planes_before_relaxing": "GaP, InP at 2.0 Å", "on_the_relaxed_bare_face": "each element's outermost atom lies at a depth of 0.0 Å for P, 0.7 Å for Ga and 2.1 Å for In", "hse06_gap_eV": 1.78, "r2scan_rvv10_gap_without_spin_orbit_coupling_eV": 1.39, "spin_orbit_coupling_included": true, "bare_ionisation_energy_eV": 5.76, "bare_electron_affinity_eV": 3.98}, "film": {"formula": "NiMnSb", "space_group": "F-43m", "lattice_lengths_A": [5.867, 5.867, 5.867], "face": "(110)", "cells_in_the_ending": 1, "outer_planes_before_relaxing": "NiMnSb, NiMnSb at 2.1 Å", "on_the_relaxed_bare_face": "each element's outermost atom lies at a depth of 0.0 Å for Sb, 0.2 Å for Mn and 0.2 Å for Ni", "note": "The lattice lengths are the unstrained crystal's, and the bare levels the strained film's.", "bare_work_function_eV": 4.54}, "fit": "1 cell of NiMnSb(110) on 1 of InGaP₂(100), with [1-10] along [010], in 22.7 Å² and 42 atoms; the film is strained by −2.7% and −3.9% in the plane and +3.6% along its normal", "values": {"electron_barrier_eV": 0.68, "hole_barrier_eV": 1.1, "work_of_separation_J_per_m2": 2.05, "shortest_distance_across_A": 2.21, "interface_dipole_eV": -0.12}, "standard_errors": {}, "definitions": {"electron_barrier_eV": "The substrate's conduction edge less the Fermi level.", "hole_barrier_eV": "The Fermi level less the substrate's valence edge.", "work_of_separation_J_per_m2": "The energy to part the interface into two relaxed slabs, with the film still strained.", "shortest_distance_across_A": "The shortest distance between an atom of the substrate and one of the film.", "interface_dipole_eV": "How far joining raises the film's levels against the substrate's, from where a common vacuum level puts them."}, "search": ["the learned potential PET-MAD, with D3's dispersion, relaxed 32 placings of 2 pairs of endings, and has a work of separation of 2.45 J/m² for this one", "InGaP₂ ends, before relaxing and in one cell of its face, in GaP, InP at 2.0 Å", "NiMnSb ends, before relaxing and in one cell of its face, in NiMnSb, NiMnSb at 2.1 Å", "InGaP₂'s indices are on its ordered cell's axes, and its (100) is the (110) face of its parent zincblende", "the potential has no spin, and was given Ti in place of Mn", "in the search, magnetic NiMnSb kept its bulk's structure throughout"], "other_endings": ["in the same DFT with InGaP₂ ending in InP, GaP at 2.0 Å, which ranks 0.14 J/m² behind: electron barrier 0.63 eV, hole barrier 1.15 eV, dipole +0.27 eV and work of separation 1.91 J/m², with a bare ionisation energy of 5.42 eV for InGaP₂ and Ni–P nearest across (its joined cell's furthest atom, of In, moved 0.22 Å)"], "bonding": "shortest distance across 2.21 Å (Ni–P, the film's atom first); contacts within 1.17 times their covalent radii and 0.7 Å of both atoms' shortest: Ni–P 4.4 per nm² at 2.21 Å, Mn–Ga 4.4 per nm² at 2.59 Å, Sb–Ga 4.4 per nm² at 2.74 Å, Mn–P 8.8 per nm² at 2.76 Å", "magnetism": ["bulk NiMnSb is ferromagnetic, with 3.9 µB on Mn and 4.0 µB for each formula unit, which came lowest from 9 collinear starts in VASP's r²SCAN before it was relaxed, by 77 meV for each magnetic atom; longer and non-collinear orders weren't tried, and the real crystal's may differ", "in our DFT code's spheres, which differ from VASP's, its magnetic atoms nearest the interface have 3.8 µB on Mn, against 3.9 µB on Mn at the bare face; inside the slab they have 3.8 µB on Mn", "with spins started as in the bulk, the joined cell has 24.5 µB, and its parts 24.5"], "moments_of_the_structures_atoms_bohr_magnetons": [0.0, 0.0, 0.0, -0.0, 0.0, 0.0, 0.0, -0.0, 0.0, 0.0, 0.0, -0.0, 0.0, 0.0, 0.0, -0.0, 0.0, 0.0, 0.0, -0.0, 0.0, 0.01, -0.01, 0.01, 3.91, 0.18, -0.09, 3.78, 0.2, -0.04, 3.76, 0.25, -0.05, 3.75, 0.25, -0.05, 3.77, 0.23, -0.05, 3.76, 0.18, -0.05], "structure": {"cell_A": [[3.985, 0.0, 0.0], [0.0, 5.709, 0.0], [0.0, 0.0, 48.0]], "symbols": "In P Ga P In P Ga P In P Ga P In P Ga P In P Ga P In P Ga P Mn Ni Sb Mn Ni Sb Mn Ni Sb Mn Ni Sb Mn Ni Sb Mn Ni Sb", "substrate_atoms": 24, "positions_from_the_learned_potential_A": [[3.98, 5.31, 7.13], [1.99, 3.95, 6.57], [1.99, 2.84, 8.68], [0.0, 1.53, 8.71], [0.0, 5.7, 10.74], [1.99, 4.13, 10.71], [1.99, 2.85, 12.71], [0.0, 1.55, 12.71], [0.0, 0.0, 14.7], [1.99, 4.16, 14.7], [1.99, 2.85, 16.69], [0.0, 1.55, 16.69], [0.0, 0.0, 18.68], [1.99, 4.16, 18.68], [1.99, 2.85, 20.68], [0.0, 1.55, 20.68], [0.0, 0.0, 22.67], [1.99, 4.16, 22.67], [1.99, 2.83, 24.6], [3.98, 1.54, 24.7], [3.98, 0.04, 26.72], [1.99, 4.2, 26.57], [1.99, 2.94, 28.46], [3.98, 1.5, 28.82], [0.0, 4.58, 41.43], [2.0, 3.16, 41.43], [0.0, 1.73, 41.43], [2.0, 1.73, 39.28], [0.0, 0.3, 39.28], [2.0, 4.58, 39.28], [0.0, 4.58, 37.13], [2.0, 3.16, 37.13], [0.0, 1.73, 37.13], [2.0, 1.73, 34.98], [0.0, 0.3, 34.98], [2.0, 4.58, 34.98], [0.0, 4.58, 32.83], [2.0, 3.16, 32.83], [0.0, 1.73, 32.83], [2.0, 1.73, 30.68], [0.0, 0.3, 30.68], [2.0, 4.58, 30.68]], "relaxed_positions_A": [[3.98, 5.31, 7.13], [1.99, 3.95, 6.57], [1.99, 2.84, 8.68], [0.0, 1.53, 8.71], [0.0, 5.7, 10.74], [1.99, 4.13, 10.71], [1.99, 2.85, 12.71], [0.0, 1.55, 12.71], [0.0, 0.0, 14.7], [1.99, 4.16, 14.7], [1.99, 2.85, 16.69], [0.0, 1.55, 16.69], [0.0, 0.0, 18.68], [1.99, 4.16, 18.68], [1.99, 2.85, 20.68], [0.0, 1.55, 20.68], [0.0, 0.0, 22.67], [1.99, 4.16, 22.67], [1.99, 2.84, 24.63], [3.98, 1.54, 24.69], [3.98, 0.07, 26.76], [1.99, 4.23, 26.55], [1.99, 2.94, 28.47], [3.98, 1.54, 28.84], [0.0, 4.55, 41.39], [2.0, 3.13, 41.39], [0.0, 1.7, 41.39], [2.0, 1.7, 39.24], [0.0, 0.27, 39.24], [2.0, 4.55, 39.24], [0.0, 4.55, 37.09], [2.0, 3.13, 37.09], [0.0, 1.7, 37.09], [2.0, 1.73, 34.97], [0.0, 0.28, 34.98], [2.0, 4.52, 34.96], [0.0, 4.6, 32.8], [2.0, 3.14, 32.84], [0.0, 1.67, 32.87], [1.99, 1.71, 30.75], [0.0, 0.33, 30.69], [1.99, 4.53, 30.7]], "largest_force_eV_per_A": 0.051}, "run_times": ["structure search with the learned potential PET-MAD and D3 (42 atoms): 166 s on 16 vCPUs (AMD EPYC).", "r²SCAN+rVV10 potentials and edges of a bulk crystal in our DFT code (4 atoms): 5 s on 16 vCPUs (AMD EPYC).", "HSE06 band edges of a bulk crystal in our DFT code (4 atoms): 8 s on 16 vCPUs (AMD EPYC).", "r²SCAN+rVV10 relaxation of a slab in our DFT code, 5 runs (18 to 42 atoms): 30 to 387 s each on 16 vCPUs (Intel Xeon).", "r²SCAN+rVV10 single point of a slab in our DFT code, 5 runs (18 to 42 atoms): 32 to 351 s each on 16 vCPUs (AMD EPYC, Intel Xeon)."]}